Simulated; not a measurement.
{"material": "Pm-3m Ca₃SnO(100) on Pnma NdBO₃(101)", "family": "junctions of semiconductors and insulators", "design": {"substrate": "NdBO3", "film": "Ca3SnO", "fit": 1}, "method": "One abrupt interface between two stoichiometric slabs in vacuum, at 0 K, with the film strained to the substrate. Indices are on the axes of each space group's standard setting. Each crystal was relaxed beforehand in r²SCAN+rVV10 in VASP. The learned potential PET-MAD ranked its faces and endings, and with D3 chose the arrangement, and but for magnetic metals and some other magnets set the film's thinning and inner displacements and each slab's far face, which DFT holds as they are. r²SCAN+rVV10 in our DFT code (PAW, 480 eV, dipole correction) relaxed up to 6 Å on each side of the interface, and the same atoms of each slab alone, for up to three pairs of endings. The values are those of the pair with the highest work of separation less the cost of its two cuts, which is the potential's less what the bare slabs gain in DFT. Band edges are those of the unstrained bulk crystals in HSE06, plus any spin–orbit shift from r²SCAN in VASP, lined up by the atoms' potentials in each slab's middle, and followed to the interface along any field there.", "check_against_measurements": {"summary": "The valence offsets were compared with published measurements on 103 pairs, whatever face was measured, and the conduction offsets on 40, many of them derived from measured gaps. They were 0.91 and 0.93 eV off (root mean square). Half of the valence offsets were within 0.38 eV, but 19 missed by over 1 eV, and the worst by 3.9 eV. Sorted afterwards, those with a face that is said to be made neutral by a partly filled plane, or with a warning of a field, did no better than predicting no change, and those with a gap of over 6 eV were about 1.2 eV off. The work and the dipole are unchecked. About a fifth of the library was added after this comparison: most of its magnets, ordered alloys and semimetals, every crystal of over 24 atoms, and those with Pr, Nd or a noble gas.", "properties": {"valence offset": {"bar": "missed, with a mean error in a change of 0.92 eV, against a bar of 0.35 and 1.76 for predicting no change", "least_change_taken_as_resolved": "0.95 eV"}, "conduction offset": {"bar": "missed, with a mean error in a change of 0.70 eV, against a bar of 0.35 and 1.42 for predicting no change", "least_change_taken_as_resolved": "0.95 eV"}}}, "warnings": ["The 4f electrons of Nd are held in the core, as for a trivalent atom, by pslibrary's PAW files with an added f projector that was set by agreement with VASP.", "In real NdBO₃, 4f levels can lie inside this gap, which may then be narrower by half an eV or more, and neither code has them.", "Nothing tests how far the two crystals would react in time, or whether this interface could be grown. Other faces, endings or oxygen contents can give very different values."], "caution": "Some of these results are doubtful; see the notes after them.", "substrate": {"formula": "NdBO3", "space_group": "Pnma", "lattice_lengths_A": [5.695, 5.04, 8.076], "face": "(101)", "cells_in_the_ending": 1, "outer_planes_before_relaxing": "O₂, NdB at 0.4 Å, NdO₂ at 0.9 Å, BO at 1.2 Å", "on_the_relaxed_bare_face": "each element's outermost atom lies at a depth of 0.0 Å for O, 0.3 Å for B and 0.5 Å for Nd", "hse06_gap_eV": 6.42, "r2scan_rvv10_gap_without_spin_orbit_coupling_eV": 5.26, "spin_orbit_coupling_included": true, "bare_ionisation_energy_eV": 6.78, "bare_electron_affinity_eV": 0.36}, "film": {"formula": "Ca3SnO", "space_group": "Pm-3m", "lattice_lengths_A": [4.809, 4.809, 4.809], "face": "(100)", "cells_in_the_ending": 2, "outer_planes_before_relaxing": "Ca₂O, Ca₂Sn₂ at 2.4 Å", "on_the_relaxed_bare_face": "each element's outermost atom lies at a depth of 0.0 Å for O, 0.0 Å for Ca and 2.0 Å for Sn", "note": "The lattice lengths are the unstrained crystal's, and the bare levels the strained film's.", "hse06_gap_eV": 0.24, "r2scan_rvv10_gap_without_spin_orbit_coupling_eV": 0.12, "spin_orbit_coupling_included": true, "bare_ionisation_energy_eV": 1.92, "bare_electron_affinity_eV": 1.68}, "fit": "2 cells of Ca₃SnO(100) on 1 of NdBO₃(101), with [001] along [010], in 49.8 Å² and 130 atoms; the film is strained by +4.8% and +2.8% in the plane and −1.8% along its normal", "values": {"valence_offset_eV": 5.56, "conduction_offset_eV": -0.62, "work_of_separation_J_per_m2": 1.11, "shortest_distance_across_A": 2.22, "interface_dipole_eV": 0.7, "alignment": "straddling (type I), with the lower conduction edge in Ca₃SnO and the higher valence edge in Ca₃SnO"}, "standard_errors": {}, "definitions": {"valence_offset_eV": "The film's valence edge less the substrate's.", "conduction_offset_eV": "The film's conduction edge less the substrate's.", "work_of_separation_J_per_m2": "The energy to part the interface into two relaxed slabs, with the film still strained.", "shortest_distance_across_A": "The shortest distance between an atom of the substrate and one of the film.", "interface_dipole_eV": "How far joining raises the film's levels against the substrate's, from where a common vacuum level puts them."}, "search": ["the learned potential PET-MAD, with D3's dispersion, relaxed 32 placings, and has a work of separation of 1.16 J/m² for this one", "NdBO₃ ends, before relaxing and in one cell of its face, in O₂, NdB at 0.4 Å, NdO₂ at 0.9 Å, BO at 1.2 Å", "Ca₃SnO(100) is made neutral by a partly filled outer plane, and ends, before relaxing and in 2 cells of its face, in Ca₂O, Ca₂Sn₂ at 2.4 Å", "the potential has no spin, and was given La in place of Nd"], "other_endings": [], "bonding": "shortest distance across 2.22 Å (O–Nd, the film's atom first); contacts within 1.17 times their covalent radii and 0.7 Å of both atoms' shortest: O–Nd 2.0 per nm² at 2.22 Å, Ca–O 8.0 per nm² at 2.34–2.71 Å", "structure": {"cell_A": [[5.04, 0.0, 0.0], [0.0, 9.882, 0.0], [0.0, 0.0, 57.6]], "symbols": "O O Nd B O O Nd O B O O B O Nd O O B Nd O O O O Nd B O O Nd O B O O B O Nd O O B Nd O O O O Nd B O O Nd O B O O B O Nd O O B Nd O O O O Nd B O O Nd O B O O B O Nd O O B Nd O O Ca Ca O Ca Sn Ca Sn Ca Ca O Ca Ca O Ca Sn Ca Sn Ca Ca O Ca Ca O Ca Sn Ca Sn Ca Ca O Ca Ca O Ca Sn Ca Sn Ca Ca O Ca Ca O Ca Sn Ca Sn Ca Ca O", "substrate_atoms": 80, "positions_from_the_learned_potential_A": [[4.99, 9.72, 7.22], [2.56, 9.73, 7.23], [1.26, 1.92, 7.74], [3.78, 0.34, 7.59], [0.08, 4.06, 8.08], [2.43, 4.04, 8.11], [1.26, 8.1, 8.37], [3.78, 1.48, 8.4], [1.26, 4.67, 8.38], [3.78, 7.42, 8.9], [1.26, 5.84, 9.13], [3.78, 8.42, 9.84], [1.26, 1.74, 10.05], [3.78, 5.14, 9.82], [4.96, 8.97, 10.26], [2.6, 8.98, 10.26], [1.26, 2.94, 10.74], [3.78, 1.34, 10.83], [0.08, 3.48, 11.14], [2.44, 3.48, 11.16], [4.96, 6.39, 11.95], [2.6, 6.39, 11.96], [1.26, 8.48, 12.32], [3.78, 6.93, 12.39], [0.08, 0.84, 12.86], [2.44, 0.84, 12.86], [1.26, 4.67, 13.15], [3.78, 8.09, 13.16], [1.26, 1.42, 13.24], [3.78, 4.05, 13.8], [1.26, 2.48, 14.1], [3.78, 5.11, 14.66], [1.26, 8.33, 14.74], [3.78, 1.86, 14.75], [4.96, 5.69, 15.04], [2.6, 5.69, 15.04], [1.26, 9.5, 15.45], [3.78, 7.92, 15.55], [0.08, 0.17, 15.87], [2.44, 0.17, 15.87], [4.96, 3.08, 16.68], [2.6, 3.08, 16.68], [1.26, 5.21, 17.01], [3.78, 3.63, 17.11], [0.08, 7.44, 17.51], [2.44, 7.44, 17.51], [1.26, 1.39, 17.8], [3.78, 4.8, 17.81], [1.26, 8.02, 17.89], [3.78, 0.77, 18.45], [1.26, 9.08, 18.76], [3.78, 1.83, 19.32], [1.26, 5.04, 19.39], [3.78, 8.46, 19.41], [4.96, 2.41, 19.7], [2.6, 2.41, 19.7], [1.26, 6.18, 20.19], [3.78, 4.65, 20.16], [0.08, 6.72, 20.65], [2.43, 6.72, 20.67], [4.96, 9.64, 21.48], [2.59, 9.64, 21.43], [1.26, 1.93, 21.67], [3.77, 0.34, 21.79], [0.09, 4.15, 22.29], [2.44, 4.14, 22.29], [1.28, 8.01, 22.67], [3.76, 1.58, 22.37], [1.27, 4.71, 22.69], [3.85, 7.42, 23.47], [1.28, 5.75, 23.59], [3.82, 8.48, 24.37], [1.23, 1.83, 24.44], [3.79, 5.15, 24.05], [4.97, 9.04, 24.81], [2.61, 9.06, 24.62], [1.21, 3.06, 25.12], [3.77, 1.44, 24.77], [5.02, 3.58, 25.43], [2.41, 3.66, 25.37], [3.57, 8.19, 50.32], [1.03, 5.64, 50.35], [3.58, 6.08, 50.38], [3.57, 5.58, 48.19], [1.05, 8.46, 48.37], [3.57, 1.38, 48.24], [1.05, 3.5, 48.02], [3.57, 8.44, 46.0], [1.05, 6.0, 45.85], [3.57, 5.99, 45.82], [3.57, 3.51, 45.72], [1.05, 1.02, 45.89], [3.57, 1.04, 45.91], [3.57, 5.98, 43.51], [1.05, 8.45, 43.51], [3.57, 1.04, 43.51], [1.05, 3.51, 43.51], [3.57, 8.45, 41.15], [1.05, 5.98, 41.15], [3.57, 5.98, 41.15], [3.57, 3.51, 41.15], [1.05, 1.04, 41.15], [3.57, 1.04, 41.15], [3.57, 5.98, 38.78], [1.05, 8.45, 38.78], [3.57, 1.04, 38.78], [1.05, 3.51, 38.78], [3.57, 8.45, 36.42], [1.05, 5.98, 36.42], [3.57, 5.98, 36.42], [3.57, 3.51, 36.42], [1.05, 1.04, 36.42], [3.57, 1.04, 36.42], [3.57, 5.98, 34.06], [1.05, 8.45, 34.06], [3.57, 1.04, 34.06], [1.05, 3.51, 34.06], [3.57, 8.48, 31.81], [1.05, 5.96, 31.69], [3.56, 6.01, 31.7], [3.57, 3.48, 31.55], [1.05, 1.06, 31.66], [3.57, 1.01, 31.72], [3.57, 6.27, 29.38], [1.05, 8.42, 29.46], [3.59, 0.67, 29.23], [1.02, 3.51, 29.37], [3.54, 3.33, 27.39], [1.42, 9.66, 26.55], [3.33, 1.11, 26.97]], "relaxed_positions_A": [[4.99, 9.72, 7.22], [2.56, 9.73, 7.23], [1.26, 1.92, 7.74], [3.78, 0.34, 7.59], [0.08, 4.06, 8.08], [2.43, 4.04, 8.11], [1.26, 8.1, 8.37], [3.78, 1.48, 8.4], [1.26, 4.67, 8.38], [3.78, 7.42, 8.9], [1.26, 5.84, 9.13], [3.78, 8.42, 9.84], [1.26, 1.74, 10.05], [3.78, 5.14, 9.82], [4.96, 8.97, 10.26], [2.6, 8.98, 10.26], [1.26, 2.94, 10.74], [3.78, 1.34, 10.83], [0.08, 3.48, 11.14], [2.44, 3.48, 11.16], [4.96, 6.39, 11.95], [2.6, 6.39, 11.96], [1.26, 8.48, 12.32], [3.78, 6.93, 12.39], [0.08, 0.84, 12.86], [2.44, 0.84, 12.86], [1.26, 4.67, 13.15], [3.78, 8.09, 13.16], [1.26, 1.42, 13.24], [3.78, 4.05, 13.8], [1.26, 2.48, 14.1], [3.78, 5.11, 14.66], [1.26, 8.33, 14.74], [3.78, 1.86, 14.75], [4.96, 5.69, 15.04], [2.6, 5.69, 15.04], [1.26, 9.5, 15.45], [3.78, 7.92, 15.55], [0.08, 0.17, 15.87], [2.44, 0.17, 15.87], [4.96, 3.08, 16.68], [2.6, 3.08, 16.68], [1.26, 5.21, 17.01], [3.78, 3.63, 17.11], [0.08, 7.44, 17.51], [2.44, 7.44, 17.51], [1.26, 1.39, 17.8], [3.78, 4.8, 17.81], [1.26, 8.02, 17.89], [3.78, 0.77, 18.45], [1.26, 9.08, 18.76], [3.78, 1.83, 19.32], [1.26, 5.04, 19.39], [3.78, 8.46, 19.41], [4.96, 2.41, 19.7], [2.6, 2.41, 19.7], [1.26, 6.21, 20.13], [3.79, 4.65, 20.18], [0.08, 6.76, 20.54], [2.45, 6.75, 20.56], [4.97, 9.65, 21.39], [2.6, 9.64, 21.35], [1.27, 1.92, 21.66], [3.78, 0.35, 21.72], [0.11, 4.17, 22.17], [2.47, 4.16, 22.16], [1.28, 8.02, 22.61], [3.76, 1.58, 22.3], [1.3, 4.75, 22.57], [3.88, 7.35, 23.29], [1.31, 5.78, 23.46], [3.84, 8.44, 24.14], [1.26, 1.77, 24.12], [3.8, 5.1, 23.97], [5.01, 9.06, 24.51], [2.63, 9.03, 24.4], [1.22, 2.97, 24.84], [3.79, 1.37, 24.69], [5.02, 3.46, 25.16], [2.43, 3.54, 25.13], [3.51, 8.18, 50.15], [0.97, 5.63, 50.17], [3.52, 6.08, 50.2], [3.51, 5.58, 48.01], [0.99, 8.45, 48.19], [3.51, 1.37, 48.07], [0.99, 3.5, 47.84], [3.51, 8.44, 45.82], [0.99, 6.0, 45.67], [3.51, 5.99, 45.65], [3.51, 3.51, 45.54], [0.99, 1.01, 45.71], [3.51, 1.03, 45.73], [3.51, 5.98, 43.33], [0.99, 8.45, 43.33], [3.51, 1.03, 43.33], [0.99, 3.51, 43.33], [3.51, 8.45, 40.97], [0.99, 5.98, 40.97], [3.51, 5.98, 40.97], [3.51, 3.51, 40.97], [0.99, 1.03, 40.97], [3.51, 1.03, 40.97], [3.51, 5.98, 38.61], [0.99, 8.45, 38.61], [3.51, 1.03, 38.61], [0.99, 3.51, 38.61], [3.51, 8.45, 36.25], [0.99, 5.98, 36.25], [3.51, 5.98, 36.25], [3.51, 3.51, 36.25], [0.99, 1.03, 36.25], [3.51, 1.03, 36.25], [3.51, 5.98, 33.88], [0.99, 8.45, 33.88], [3.51, 1.03, 33.88], [0.99, 3.51, 33.88], [3.51, 8.46, 31.65], [0.99, 5.95, 31.56], [3.5, 6.01, 31.55], [3.49, 3.49, 31.4], [1.0, 1.07, 31.48], [3.51, 1.0, 31.53], [3.54, 6.26, 29.21], [1.01, 8.38, 29.37], [3.57, 0.66, 29.07], [0.88, 3.59, 29.22], [3.34, 3.32, 27.28], [1.48, 9.39, 26.42], [3.18, 1.06, 26.8]], "largest_force_eV_per_A": 0.05}, "notes_on_the_results": {"warnings": ["The slab of Ca₃SnO carries a field, by which its levels are put 0.13 eV higher at the interface than in its middle. The values are less sure for that.", "Ca₃SnO's bare levels, and so the dipole, are those of its partly filled plane, and may be far from a real surface's. So may the line-up, where the crystals hardly bond.", "r²SCAN all but closes Ca₃SnO's gap, so its edges are less sure.", "The joined cell has rearranged, moving an atom of Ca in Ca₃SnO by 1.6 Å, and another search could end elsewhere.", "The crystals have begun to react or mix, and the values include that. These atoms have lost at least half of their shortest bonds to their own crystal, and are bonded to the other: 1 Ca of Ca₃SnO (from O to O)."]}, "run_times": ["structure search with the learned potential PET-MAD and D3 (130 atoms): 478 s on 16 vCPUs (AMD EPYC).", "r²SCAN+rVV10 potentials and edges of a bulk crystal in our DFT code, 2 runs (5 to 20 atoms): 4 to 11 s each on 16 vCPUs (AMD EPYC, Intel Xeon).", "HSE06 band edges of a bulk crystal in our DFT code (20 atoms): 146 s on 16 vCPUs (AMD EPYC).", "HSE06 band edges of a bulk crystal in our DFT code (5 atoms): 8 s on 16 vCPUs (AMD EPYC).", "r²SCAN+rVV10 relaxation of a slab in our DFT code, 3 runs (50 to 130 atoms): 69 to 851 s each on 16 vCPUs (AMD EPYC).", "r²SCAN+rVV10 single point of a slab in our DFT code, 3 runs (50 to 130 atoms): 23 to 141 s each on 16 vCPUs (AMD EPYC, Intel Xeon)."]}